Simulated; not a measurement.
{"property": "segregation of a dopant, solute or vacancy to a planar fault", "host": "CdTe", "host_structure": "zinc-blende", "fault": "coherent twin boundary on (1 1 1)", "guest": "Zn on a site of Cd, neutral", "series": ["Guests on sites of Cd at the coherent twin boundary on (1 1 1) in zinc-blende CdTe"], "definition": "A segregation energy is that of the cell with the guest at a site, less that with it at the reference, 9.0 Å from the fault's middle. A negative one means that the fault binds the guest. The twin is a rotated one, which keeps the crystal's polarity. The record is for this charge alone, which needn't be the stable one.", "method": "r²SCAN, with plane waves and PAW, in a fixed periodic cell of 240 sites, in which the faults lie 19 Å apart and the guest 16.1 Å from its images. The learned potential PET-MAD, which knows no charge, relaxed 20 starts, with the guest or its neighbours pushed off each site. r²SCAN relaxed every atom, from each ideal site, shaken and without symmetry. The plane waves faded out smoothly about a cutoff of 390 eV, with Gaussian smearing of 0.01 eV, and energies are taken to zero width. The k-mesh was 2×2×1, shifted off Γ. The DFT code's search for lower electronic states ran on each final structure, and included magnetic ones. HSE06 and PBEsol repeated the main sites as single points on r²SCAN's structures, at 300 and 300 eV. The structures were scaled by 0.990 for PBEsol, which brings the pure host to that functional's own volume. There is no spin–orbit coupling, and no vibration or temperature. Neighbours are listed out to 3.46 Å, or to 1.22 times the nearest one's distance if that is more.", "known_errors": "No segregation energy has been checked against a measurement. Wider or longer cells moved ten guests' energies by 0.003 eV (3%) on average, and at most by 0.019. A search with about three times the starts, and harder shakes, changed one of 32 cases drawn at random by over 0.01 eV: an interstitial H, by 0.08. None of those guests had a lone pair.", "segregation_energy_on_the_site_nearest_the_fault's_middle_eV": {"r2SCAN": 0.009, "HSE06": 0.008, "PBEsol": 0.009}, "agreement": "Every method is within 0.01 of zero.", "lowest_site_near_the_fault": {"height_ang": 2.37, "segregation_energy_eV": {"r2SCAN": 0.001, "HSE06": 0.0, "PBEsol": 0.0}}, "sites": [{"height_ang": -1.42, "segregation_energy_eV": {"r2SCAN": 0.009, "HSE06": 0.008, "PBEsol": 0.009}, "r2SCAN": {"without_the_guest": {"stacking": "hexagonal", "neighbours_ang": "4 Te at 2.842", "bader_charge_e": 0.62}, "neighbours_ang": "4 Te at 2.684", "move_off_the_site_ang": 0.0, "bader_charge_e": 0.63, "gap_on_a_mesh_that_misses_the_band_edges_eV": 1.78}}, {"height_ang": 2.37, "segregation_energy_eV": {"r2SCAN": 0.001, "HSE06": 0.0, "PBEsol": 0.0}, "r2SCAN": {"without_the_guest": {"stacking": "cubic", "neighbours_ang": "4 Te at 2.840", "bader_charge_e": 0.62}, "neighbours_ang": "4 Te at 2.681", "move_off_the_site_ang": 0.0, "bader_charge_e": 0.63, "gap_on_a_mesh_that_misses_the_band_edges_eV": 1.78}}, {"height_ang": -5.21, "segregation_energy_eV": {"r2SCAN": 0.001, "HSE06": 0.001, "PBEsol": 0.001}, "r2SCAN": {"without_the_guest": {"stacking": "cubic", "neighbours_ang": "4 Te at 2.840", "bader_charge_e": 0.62}, "neighbours_ang": "4 Te at 2.682", "move_off_the_site_ang": 0.0, "bader_charge_e": 0.63, "gap_on_a_mesh_that_misses_the_band_edges_eV": 1.78}}, {"height_ang": 6.16, "segregation_energy_eV": {"r2SCAN": 0.0}, "r2SCAN": {"without_the_guest": {"stacking": "cubic", "neighbours_ang": "4 Te at 2.840", "bader_charge_e": 0.62}, "neighbours_ang": "4 Te at 2.681", "move_off_the_site_ang": 0.0, "bader_charge_e": 0.63, "gap_on_a_mesh_that_misses_the_band_edges_eV": 1.78}}, {"height_ang": -9.0, "role": "the reference", "stands_at_eV": 0.0, "r2SCAN": {"without_the_guest": {"stacking": "cubic", "neighbours_ang": "4 Te at 2.840", "bader_charge_e": 0.62}, "neighbours_ang": "4 Te at 2.681", "move_off_the_site_ang": 0.0, "bader_charge_e": 0.63, "gap_on_a_mesh_that_misses_the_band_edges_eV": 1.78}}], "change_in_the_fault's_energy_for_each_percent_of_those_sites_mJ_per_m2": {"about": "It's an estimate for dilute guests spread at random, with no segregation. One part sums the energies on the 3 atomic planes of Cd nearest the fault, and is uncertain by about 0.1, from the reference alone. The other is from the fault's own stress, as each per cent changes the lattice by −0.069%, taken as alike along all axes.", "r2SCAN": 0.0, "its_parts": {"from_the_sites": 0.1, "from_the_lattice": -0.1}}, "relaxation_volume_at_the_reference_from_the_cell's_pressure_r2SCAN_ang3": -14.7, "clean_fault_r2SCAN": {"energy_mJ_per_m2": 4.6, "expansion_along_the_normal_ang": 0.01, "volume_for_each_site_ang3": 35.27}, "perfect_crystal_r2SCAN": {"space_group": "F-43m (216)", "unstrained_cell_to_which_the_indices_refer": {"a_ang": 6.558, "b_ang": 6.558, "c_ang": 6.558, "alpha": 90.0, "beta": 90.0, "gamma": 90.0}, "bulk_modulus_at_fixed_shape_and_sites_GPa": 40, "unstrained_gap_eV": 1.17}, "structures_r2SCAN": {"about": "The atoms are those nearest the guest, in Å from it, with z along the fault's normal.", "cell_ang": [[13.911, -8.031, 0.0], [0.0, 16.063, 0.0], [0.0, 0.0, 37.88]], "at_a_height_of_-1.42_ang": ["Zn 0.000 0.000 0.000", "Te 2.190 1.265 -0.894", "Te -0.001 -2.530 -0.894", "Te -2.191 1.265 -0.893", "Te -0.001 0.000 2.687", "Cd 2.292 1.324 -3.742", "Cd -2.293 1.323 -3.741", "Cd 0.000 -2.648 -3.742", "Cd 4.587 -0.004 -0.001", "Cd 2.297 -3.970 -0.001", "Cd 2.290 3.975 -0.001", "Cd -4.588 -0.004 -0.002", "Cd -2.292 1.322 3.749", "Cd -2.291 3.975 -0.001", "Cd 2.291 1.323 3.750", "Cd -2.298 -3.972 0.000", "Cd -0.001 -2.646 3.749"], "at_the_reference": ["Zn 0.000 0.000 0.000", "Te -0.001 0.000 2.679", "Te 2.190 1.265 -0.892", "Te -0.001 -2.530 -0.892", "Te -2.191 1.265 -0.891", "Cd 2.291 -1.323 3.739", "Cd -0.001 2.646 3.739", "Cd 2.292 1.323 -3.740", "Cd -2.293 1.323 -3.739", "Cd -2.293 -1.323 3.739", "Cd -0.001 -2.647 -3.740", "Cd 2.294 3.974 -0.003", "Cd 4.588 0.000 -0.004", "Cd 2.294 -3.974 -0.004", "Cd -2.295 -3.974 -0.003", "Cd -4.589 -0.001 -0.005", "Cd -2.295 3.975 -0.004"]}, "run_times": ["r²SCAN relaxation of the perfect crystal, in the DFT code (2 atoms): 9 s on 8 vCPUs (AMD EPYC).", "r²SCAN relaxation of a fault, with single points of it and of the perfect crystal, in the DFT code (20 atoms): 92 s on 16 vCPUs (AMD EPYC).", "a search of a guest's sites and forms on the learned potential PET-MAD (240 atoms): 120 s on 16 vCPUs (AMD EPYC).", "r²SCAN runs of the wide cell without a guest, in the DFT code, 2 runs (240 atoms): 139 to 356 s each on 16 vCPUs (AMD EPYC, AMD EPYC 9755).", "r²SCAN relaxation and single point of a guest at one site, in the DFT code, 5 runs (240 atoms): 35 to 37 s each on one H100.", "HSE06 single points on r²SCAN's structures, in the DFT code (240 atoms): 218 s on one H100.", "PBEsol search for the perfect crystal's volume, in the DFT code (2 atoms): 4 s on 8 vCPUs (AMD EPYC).", "PBEsol single points on r²SCAN's structures, in the DFT code, 4 runs (240 atoms): 324 to 798 s each on 16 vCPUs (AMD EPYC, AMD EPYC 9755, Intel Xeon, Intel Xeon 6975P-C)."]}